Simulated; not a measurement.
{"material": "amorphous Si₈₁H₇N₇C₅ at 1.474 g/cm³", "nominal_atomic_percent": {"C": 5.0, "H": 7.0, "N": 7.0, "Si": 81.0}, "how_its_cells_were_made": "Learned potentials, and not DFT, cooled six melts of 100 to 160 atoms. What became of them is those potentials' outcome in so small a cell, and needn't hold for a real film.", "remarks": ["Some of these results are doubtful; see the notes after them."], "no_result": "Its thermal conductivity was to be calculated by the theory of Allen and Feldman, in r²SCAN+rVV10 by the DFT code. Our mean needs 3 amorphous cells with a value, and it had 0.", "notes_on_the_results": {"remarks": ["At this density 6 of the 6 melts ended with a large hole, or with no network that runs through the cell in all three directions, and are left out."]}}